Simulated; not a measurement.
{"formula": "Cs2Si2S5", "space_group": "C2/c", "property": "orbital make-up of the electronic states", "method": {"name": "r²SCAN+rVV10, with Löwdin's projections of the states", "program": "our DFT code", "known_error": "In our tests on 61 crystals, our DFT code and VASP agreed within 0.05 eV on a centre and 1 point on a share nine times in ten, but another choice of orbitals often changes a share by 10 to 60% of itself, and typically moves a centre by 0.1 eV, or by 0.3 for an early metal's d and 0.7 for a metal's p."}, "notes": ["Our DFT code projects the states on free atoms' orbitals, made orthogonal by Löwdin's method, and our own script averages over energy, so counts and shares are approximate.", "A shell's centre is the mean energy of the middle 80% of its filled states, over all its element's atoms, and its marks are the means around their 10% and 90% points. Its count includes its share of the bonds, so a formally empty shell has one too.", "Energies are from the valence-band top, and states are counted down to −17 eV. A shell may have gaps between its marks, so its centre is a mean and needn't be a level. Weight in a distant band can pull a mark far out, and the centre too.", "The shares of the highest filled and the lowest empty state are means over any states that are degenerate with them. Those within 0.3 eV can differ, since a flatter band nearby can outweigh that state.", "The empty d shell of Cs isn't projected on, so the other atoms' shares take in part of that weight.", "These states are calculated without spin–orbit coupling, which would split Cs 5p.", "The remaining notes are on the crystal's structure and ground state.", "The gap in r²SCAN+rVV10 is typically 20 to 30% too narrow, by our tests."], "caution": "Some of these results are doubtful; see the notes after them.", "structure": {"cell": {"a": 15.44, "b": 15.606, "c": 9.391, "beta": 107.3}, "sites": [["Cs", "8f", 0.136, 0.0698, 0.1502], ["Cs", "8f", 0.1515, 0.3633, 0.3712], ["Si", "8f", 0.0622, 0.206, 0.623], ["Si", "8f", 0.1043, 0.3672, 0.8952], ["S", "4e", 0, 0.5537, 0.25], ["S", "4e", 0, 0.8768, 0.25], ["S", "8f", 0.043, 0.2836, 0.0217], ["S", "8f", 0.1126, 0.1335, 0.4853], ["S", "8f", 0.166, 0.2854, 0.7648], ["S", "8f", 0.2008, 0.4392, 0.0401]], "relaxed_in": "r²SCAN+rVV10", "starting_structure": "a guess, made by putting other elements into another crystal's structure, and relaxing or resizing it with learned potentials"}, "values": {"filled_shells": {"Cs 5p": {"electrons_per_atom": 6.0, "centre_eV": -7.26, "lower_mark_eV": -7.5, "upper_mark_eV": -6.8}, "Si 3p": {"electrons_per_atom": 2.2, "centre_eV": null, "lower_mark_eV": null, "upper_mark_eV": -2.1}, "S 3p": {"electrons_per_atom": 4.8, "centre_eV": -1.94, "lower_mark_eV": -5.6, "upper_mark_eV": -0.3}}, "shares_within_0.3_eV_of_the_valence_band_top_percent": {"S 3p": 95, "the rest": 5}, "shares_within_0.3_eV_of_the_conduction_band_bottom_percent": {"Si 3p": 29, "S 3p": 26, "the rest": 45}, "shares_of_the_highest_filled_state_percent": {"S 3p": 96, "the rest": 4}, "shares_of_the_lowest_empty_state_percent": {"Si 3p": 31, "S 3p": 23, "the rest": 46}}, "ground_state": {"method": "r²SCAN+rVV10", "program": "our DFT code", "energy_above_hull_meV_per_atom": 0, "magnetic_order": "none"}, "notes_on_the_results": {"notes": ["Part of Si 3p lies far down, among the s bands, which pull its lower mark down to −12.9 eV, and can pull its centre too, which comes out at −6.42 eV, so neither is given as a value.", "The highest energy at which Cs 5p holds most of the states is −7.06 eV, and the next band begins 0.10 eV above that.", "The rest of the states lies in shells that aren't named, such as most elements' outer s, or in no orbital, as between the atoms. At the conduction-band bottom it is so large that the named shells are a poor description. Most metals' empty p shells aren't projected on, so their neighbours' counts and shares take in part of that weight."]}, "run_times": {"this_property": ["Our DFT code, r²SCAN+rVV10 single point with density of states (36 atoms, 3×3×3 k-mesh, 252-point k-mesh for the density of states): 6.8 min on 16 vCPUs (Intel Xeon)."]}}